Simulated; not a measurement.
{"material": "Fm-3m PtSn₂(110) on R-3c PrAlO₃(10-14)", "family": "metals on semiconductors and insulators", "design": {"substrate": "PrAlO3", "film": "PtSn2", "fit": 1}, "method": "One abrupt interface between two stoichiometric slabs in vacuum, at 0 K, with the film strained to the substrate. Indices are on the axes of each space group's standard setting. Each crystal was relaxed beforehand in r²SCAN+rVV10 in VASP. The learned potential PET-MAD ranked its faces and endings, and with D3 chose the arrangement, and but for magnetic metals and some other magnets set the film's thinning and inner displacements and each slab's far face, which DFT holds as they are. r²SCAN+rVV10 in our DFT code (PAW, 480 eV, dipole correction) relaxed up to 6 Å on each side of the interface, and the same atoms of each slab alone, for up to three pairs of endings. The values are those of the pair with the highest work of separation less the cost of its two cuts, which is the potential's less what the bare slabs gain in DFT. Band edges are those of the unstrained bulk crystals in HSE06, plus any spin–orbit shift from r²SCAN in VASP, lined up by the atoms' potentials in each slab's middle, and followed to the interface along any field there.", "check_against_measurements": {"summary": "The barriers were compared with published measurements on 249 pairs, whatever face was measured and with a pair's two barriers related by its measured gap, and were 0.45 eV off for electrons and 0.53 for holes (root mean square), with the largest misses on wide gaps. Their differences between two substrates under one metal beat predicting none, though for electrons only narrowly without the gaps of over 5 eV, but those between two metals on one substrate didn't: they were 0.44 eV off against 0.38, though 70% of those measured at 0.2 eV or more had the right sign. The works were compared with those of 62 pairs, mostly from liquid drops on ceramics or glass and then raised by 28% (the median by which the solid metals' calculated surface energies exceed their liquids' measured surface tensions), and were 0.76 J/m² too high on average, most of all on nitrides, SiC and diamond, and their differences were worse than predicting none (1.04 against 0.54 J/m²). The dipole is unchecked. Where two metals' barriers were calculated to differ by 0.65 eV or more, the measured difference was typically a third of that, so a ranking of metals is the calculation's, and may not hold in real contacts. The 25 electron barriers that were calculated at 0.6 eV or less, with 1.5 eV or more for holes, were 0.5 eV too low on average. About a fifth of the library was added after this comparison: most of its magnets, ordered alloys and semimetals, every crystal of over 24 atoms, and those with Pr, Nd or a noble gas. Eleven electron barriers with those metals, seven of them Cr's, were then 0.77 eV off, or 0.43 without Cr on BN, which was 2.2 eV too low. Three more were stopped unfinished.", "properties": {"electron barrier": {"bar": "missed, with an error in a change of substrate of 0.63 eV, against a bar of 0.40 and 1.31 for predicting no change", "least_change_taken_as_resolved": "0.65 eV"}, "hole barrier": {"bar": "missed, with an error in a change of substrate of 0.80 eV, against a bar of 0.40 and 1.71 for predicting no change", "least_change_taken_as_resolved": "0.8 eV"}}, "failed": {"a barrier's change between two metals on one substrate": "an error of 0.44 eV, against a bar of 0.40 and 0.38 for predicting no change", "work of separation": "an error in a change of 1.04 J/m², against a bar of 0.45 and 0.54 for predicting no change"}}, "known_limit": "Against measurements of liquid metals on crystals with a gap, this method's works of separation did worse than predicting no change. They are those of ideal, clean faces, and can be many times the measured ones, above all on diamond, SiC and nitrides.", "warnings": ["The 4f electrons of Pr are held in the core, as for a trivalent atom, by pslibrary's PAW files with an added f projector that was set by agreement with VASP.", "In real PrAlO₃, 4f levels can lie inside this gap, which may then be narrower by over 1 eV, with a higher valence edge, and neither code has them.", "Nothing tests how far the two crystals would react in time, or whether this interface could be grown. Other faces, endings or oxygen contents can give very different values."], "caution": "Some of these results are doubtful; see the notes after them.", "substrate": {"formula": "PrAlO3", "space_group": "R-3c", "lattice_lengths_A": [5.335, 5.335, 12.949], "face": "(10-14)", "cells_in_the_ending": 1, "outer_planes_before_relaxing": "O₂, Pr₂Al₂O₂ at 1.2 Å, O₄ at 2.5 Å (the cut goes through a plane of O₄, and leaves it partly filled, with O₂)", "on_the_relaxed_bare_face": "each element's outermost atom lies at a depth of 0.0 Å for O, 1.0 Å for Pr and 1.1 Å for Al", "hse06_gap_eV": 5.44, "r2scan_rvv10_gap_without_spin_orbit_coupling_eV": 4.48, "spin_orbit_coupling_included": true, "bare_ionisation_energy_eV": 7.9, "bare_electron_affinity_eV": 2.45}, "film": {"formula": "PtSn2", "space_group": "Fm-3m", "lattice_lengths_A": [6.455, 6.455, 6.455], "face": "(110)", "cells_in_the_ending": 1, "outer_planes_before_relaxing": "PtSn₂, PtSn₂ at 2.3 Å", "on_the_relaxed_bare_face": "each element's outermost atom lies at a depth of 0.0 Å for Sn and 0.3 Å for Pt", "note": "The lattice lengths are the unstrained crystal's, and the bare levels the strained film's.", "bare_work_function_eV": 4.32}, "fit": "3 cells of PtSn₂(110) on 2 of PrAlO₃(10-14), with [1-1-2] along [20-2-1], in 80.3 Å² and 194 atoms; the film is strained by −4.6% and −4.9% in the plane and +5.9% along its normal", "values": {"electron_barrier_eV": 1.19, "hole_barrier_eV": 4.25, "work_of_separation_J_per_m2": 0.75, "shortest_distance_across_A": 2.24, "interface_dipole_eV": 0.68}, "standard_errors": {}, "definitions": {"electron_barrier_eV": "The substrate's conduction edge less the Fermi level.", "hole_barrier_eV": "The Fermi level less the substrate's valence edge.", "work_of_separation_J_per_m2": "The energy to part the interface into two relaxed slabs, with the film still strained.", "shortest_distance_across_A": "The shortest distance between an atom of the substrate and one of the film.", "interface_dipole_eV": "How far joining raises the film's levels against the substrate's, from where a common vacuum level puts them."}, "search": ["the learned potential PET-MAD, with D3's dispersion, relaxed 32 placings, and has a work of separation of 0.81 J/m² for this one", "PrAlO₃ ends, before relaxing and in one cell of its face, in O₂, Pr₂Al₂O₂ at 1.2 Å, O₄ at 2.5 Å (the cut goes through a plane of O₄, and leaves it partly filled, with O₂)", "PtSn₂ ends, before relaxing and in one cell of its face, in PtSn₂, PtSn₂ at 2.3 Å", "the potential has no spin, and was given La in place of Pr"], "other_endings": [], "bonding": "shortest distance across 2.24 Å (Sn–O, the film's atom first); contacts within 1.17 times their covalent radii and 0.7 Å of both atoms' shortest: Sn–O 5.0 per nm² at 2.24 Å, Pt–Pr 2.5 per nm² at 3.35–3.96 Å", "structure": {"cell_A": [[0.0, 7.522, 0.0], [-10.669, 0.0, 0.0], [0.0, 0.0, 46.08]], "symbols": "O O Pr Pr Al Al O O O O O O Pr Pr Al Al O O O O O O Pr Pr Al Al O O O O O O Pr Pr Al Al O O O O O O Pr Pr Al Al O O O O O O Pr Pr Al Al O O O O O O Pr Pr Al Al O O O O O O Pr Pr Al Al O O O O O O Pr Pr Al Al O O O O O O Pr Pr Al Al O O O O O O Pr Pr Al Al O O O O O O Pr Pr Al Al O O O O O O Pr Pr Al Al O O O O O O Pr Pr Al Al O O O O Pt Sn Sn Pt Sn Sn Pt Sn Sn Pt Sn Sn Pt Sn Sn Pt Sn Sn Pt Sn Sn Pt Sn Sn Pt Sn Sn Pt Sn Sn Pt Sn Sn Pt Sn Sn Pt Sn Sn Pt Sn Sn Pt Sn Sn Pt Sn Sn Pt Sn Sn Pt Sn Sn", "substrate_atoms": 140, "positions_from_the_learned_potential_A": [[-3.66, 3.67, 6.74], [-1.68, 7.43, 6.74], [-2.68, 1.77, 7.69], [-2.66, 5.53, 7.69], [-5.55, 7.42, 7.83], [-5.12, 3.66, 7.83], [-5.29, 1.77, 7.71], [-0.04, 5.53, 7.71], [-1.43, 3.61, 8.85], [-3.9, 7.37, 8.86], [-1.19, 7.47, 9.34], [-4.14, 3.7, 9.34], [-5.35, 5.53, 10.45], [-5.33, 1.77, 10.45], [-2.66, 3.66, 10.43], [-2.67, 7.42, 10.43], [-2.57, 5.54, 10.43], [-2.76, 1.78, 10.43], [-4.12, 7.33, 11.64], [-1.21, 3.57, 11.64], [-3.87, 3.77, 11.92], [-1.46, 0.01, 11.92], [-2.67, 1.79, 13.11], [-2.67, 5.55, 13.11], [-5.33, 7.43, 13.11], [-5.33, 3.67, 13.11], [-5.11, 1.79, 13.11], [-0.22, 5.55, 13.11], [-1.44, 3.52, 14.33], [-3.89, 7.29, 14.33], [-1.22, 0.08, 14.55], [-4.11, 3.84, 14.55], [-5.33, 5.57, 15.77], [-5.33, 1.81, 15.77], [-2.67, 3.69, 15.77], [-2.67, 7.45, 15.77], [-2.45, 5.57, 15.77], [-2.89, 1.81, 15.77], [-4.11, 7.31, 16.98], [-1.22, 3.55, 16.98], [-3.89, 3.86, 17.2], [-1.44, 0.1, 17.2], [-2.67, 1.83, 18.42], [-2.67, 5.6, 18.42], [-5.33, 7.48, 18.42], [-5.33, 3.72, 18.42], [-5.11, 1.83, 18.42], [-0.22, 5.6, 18.42], [-1.45, 3.61, 19.63], [-3.88, 7.39, 19.63], [-1.22, 0.06, 19.91], [-4.12, 3.8, 19.91], [-5.36, 5.61, 21.07], [-5.32, 1.85, 21.06], [-2.66, 3.73, 21.12], [-2.68, 7.47, 21.12], [-2.57, 5.6, 21.12], [-2.75, 1.84, 21.17], [-4.15, 7.4, 22.22], [-1.18, 3.71, 22.21], [-3.84, 3.79, 22.75], [-1.48, 7.5, 22.74], [-2.68, 1.86, 23.88], [-2.65, 5.62, 23.91], [-5.2, 7.47, 23.66], [-0.13, 3.75, 23.66], [-5.3, 1.82, 23.7], [-0.02, 5.62, 23.83], [-1.54, 3.71, 24.82], [-3.78, 7.49, 24.81], [-9.0, 3.67, 6.74], [-7.01, 7.43, 6.74], [-8.01, 1.77, 7.69], [-7.99, 5.53, 7.69], [-0.21, 7.42, 7.83], [-10.46, 3.66, 7.83], [-10.63, 1.77, 7.71], [-5.37, 5.53, 7.71], [-6.77, 3.61, 8.85], [-9.24, 7.37, 8.86], [-6.53, 7.47, 9.34], [-9.48, 3.7, 9.34], [-0.01, 5.53, 10.45], [-10.66, 1.77, 10.45], [-8.0, 3.66, 10.43], [-8.01, 7.42, 10.43], [-7.9, 5.54, 10.43], [-8.1, 1.78, 10.43], [-9.46, 7.33, 11.64], [-6.55, 3.57, 11.64], [-9.21, 3.77, 11.92], [-6.8, 0.01, 11.92], [-8.0, 1.79, 13.11], [-8.0, 5.55, 13.11], [-10.67, 7.43, 13.11], [-10.67, 3.67, 13.11], [-10.45, 1.79, 13.11], [-5.56, 5.55, 13.11], [-6.78, 3.52, 14.33], [-9.23, 7.29, 14.33], [-6.56, 0.08, 14.55], [-9.45, 3.84, 14.55], [-10.67, 5.57, 15.77], [-10.67, 1.81, 15.77], [-8.0, 3.69, 15.77], [-8.0, 7.45, 15.77], [-7.78, 5.57, 15.77], [-8.22, 1.81, 15.77], [-9.45, 7.31, 16.98], [-6.56, 3.55, 16.98], [-9.23, 3.86, 17.2], [-6.78, 0.1, 17.2], [-8.0, 1.83, 18.42], [-8.0, 5.6, 18.42], [-10.67, 7.48, 18.42], [-10.67, 3.72, 18.42], [-10.45, 1.83, 18.42], [-5.56, 5.6, 18.42], [-6.78, 3.61, 19.63], [-9.22, 7.39, 19.63], [-6.55, 0.06, 19.9], [-9.46, 3.8, 19.9], [-0.0, 5.62, 21.07], [-10.67, 1.86, 21.06], [-7.99, 3.75, 21.1], [-8.01, 7.46, 21.1], [-7.91, 5.6, 21.07], [-8.09, 1.84, 21.14], [-9.49, 7.44, 22.21], [-6.5, 3.69, 22.21], [-9.18, 3.82, 22.7], [-6.81, 7.47, 22.69], [-8.01, 1.85, 23.7], [-7.99, 5.61, 24.0], [-10.53, 7.51, 23.71], [-5.46, 3.71, 23.71], [-10.61, 1.88, 23.71], [-5.4, 5.61, 23.84], [-6.94, 3.63, 24.78], [-9.06, 0.04, 24.78], [-7.98, 1.83, 39.08], [-5.27, 1.9, 39.34], [-7.14, 6.77, 39.34], [-7.99, 5.59, 36.77], [-8.86, 0.6, 36.87], [-7.11, 3.05, 36.87], [-7.99, 1.83, 34.45], [-5.29, 1.88, 34.45], [-7.13, 6.79, 34.45], [-7.99, 5.59, 32.04], [-8.84, 0.62, 32.03], [-7.13, 3.03, 32.03], [-7.99, 1.83, 29.78], [-5.3, 1.87, 29.54], [-7.13, 6.82, 29.62], [-7.98, 5.59, 27.4], [-8.89, 0.6, 26.93], [-7.08, 3.06, 26.93], [-0.87, 4.33, 39.08], [-8.83, 4.4, 39.34], [-0.03, 1.76, 39.34], [-0.87, 0.57, 36.77], [-1.74, 3.11, 36.87], [-0.0, 5.56, 36.87], [-0.87, 4.33, 34.45], [-8.84, 4.38, 34.45], [-0.02, 1.78, 34.45], [-0.87, 0.57, 32.04], [-1.73, 3.13, 32.03], [-0.02, 5.54, 32.03], [-0.86, 4.36, 29.74], [-8.84, 4.35, 29.62], [-0.01, 1.78, 29.54], [-0.94, 0.56, 27.21], [-1.67, 3.17, 26.99], [-0.01, 5.54, 27.19], [-4.43, 6.84, 39.08], [-1.71, 6.91, 39.34], [-3.58, 4.27, 39.34], [-4.43, 3.08, 36.77], [-5.3, 5.62, 36.87], [-3.56, 0.54, 36.87], [-4.43, 6.84, 34.45], [-1.73, 6.89, 34.45], [-3.57, 4.28, 34.45], [-4.43, 3.08, 32.04], [-5.29, 5.64, 32.03], [-3.57, 0.52, 32.03], [-4.44, 6.82, 29.74], [-1.74, 6.91, 29.57], [-3.56, 4.27, 29.57], [-4.36, 3.1, 27.21], [-5.29, 5.65, 27.19], [-3.63, 0.5, 26.98]], "relaxed_positions_A": [[-3.66, 3.67, 6.74], [-1.68, 7.43, 6.74], [-2.68, 1.77, 7.69], [-2.66, 5.53, 7.69], [-5.55, 7.42, 7.83], [-5.12, 3.66, 7.83], [-5.29, 1.77, 7.71], [-0.04, 5.53, 7.71], [-1.43, 3.61, 8.85], [-3.9, 7.37, 8.86], [-1.19, 7.47, 9.34], [-4.14, 3.7, 9.34], [-5.35, 5.53, 10.45], [-5.33, 1.77, 10.45], [-2.66, 3.66, 10.43], [-2.67, 7.42, 10.43], [-2.57, 5.54, 10.43], [-2.76, 1.78, 10.43], [-4.12, 7.33, 11.64], [-1.21, 3.57, 11.64], [-3.87, 3.77, 11.92], [-1.46, 0.01, 11.92], [-2.67, 1.79, 13.11], [-2.67, 5.55, 13.11], [-5.33, 7.43, 13.11], [-5.33, 3.67, 13.11], [-5.11, 1.79, 13.11], [-0.22, 5.55, 13.11], [-1.44, 3.52, 14.33], [-3.89, 7.29, 14.33], [-1.22, 0.08, 14.55], [-4.11, 3.84, 14.55], [-5.33, 5.57, 15.77], [-5.33, 1.81, 15.77], [-2.67, 3.69, 15.77], [-2.67, 7.45, 15.77], [-2.45, 5.57, 15.77], [-2.89, 1.81, 15.77], [-4.11, 7.31, 16.98], [-1.22, 3.55, 16.98], [-3.89, 3.86, 17.2], [-1.44, 0.1, 17.2], [-2.67, 1.83, 18.42], [-2.67, 5.6, 18.42], [-5.33, 7.48, 18.42], [-5.33, 3.72, 18.42], [-5.11, 1.83, 18.42], [-0.22, 5.6, 18.42], [-1.49, 3.6, 19.58], [-3.84, 7.38, 19.59], [-1.19, 0.08, 19.92], [-4.15, 3.83, 19.92], [-5.36, 5.62, 21.07], [-5.31, 1.87, 21.05], [-2.66, 3.75, 21.09], [-2.67, 7.48, 21.09], [-2.53, 5.62, 21.09], [-2.79, 1.86, 21.13], [-4.17, 7.41, 22.15], [-1.15, 3.71, 22.15], [-3.82, 3.83, 22.71], [-1.51, 7.54, 22.71], [-2.69, 1.88, 23.79], [-2.64, 5.64, 23.87], [-5.2, 7.49, 23.62], [-0.13, 3.76, 23.62], [-5.29, 1.84, 23.62], [-0.05, 5.64, 23.74], [-1.54, 3.7, 24.75], [-3.78, 7.52, 24.76], [-9.0, 3.67, 6.74], [-7.01, 7.43, 6.74], [-8.01, 1.77, 7.69], [-7.99, 5.53, 7.69], [-0.21, 7.42, 7.83], [-10.46, 3.66, 7.83], [-10.63, 1.77, 7.71], [-5.37, 5.53, 7.71], [-6.77, 3.61, 8.85], [-9.24, 7.37, 8.86], [-6.53, 7.47, 9.34], [-9.48, 3.7, 9.34], [-0.01, 5.53, 10.45], [-10.66, 1.77, 10.45], [-8.0, 3.66, 10.43], [-8.01, 7.42, 10.43], [-7.9, 5.54, 10.43], [-8.1, 1.78, 10.43], [-9.46, 7.33, 11.64], [-6.55, 3.57, 11.64], [-9.21, 3.77, 11.92], [-6.8, 0.01, 11.92], [-8.0, 1.79, 13.11], [-8.0, 5.55, 13.11], [-10.67, 7.43, 13.11], [-10.67, 3.67, 13.11], [-10.45, 1.79, 13.11], [-5.56, 5.55, 13.11], [-6.78, 3.52, 14.33], [-9.23, 7.29, 14.33], [-6.56, 0.08, 14.55], [-9.45, 3.84, 14.55], [-10.67, 5.57, 15.77], [-10.67, 1.81, 15.77], [-8.0, 3.69, 15.77], [-8.0, 7.45, 15.77], [-7.78, 5.57, 15.77], [-8.22, 1.81, 15.77], [-9.45, 7.31, 16.98], [-6.56, 3.55, 16.98], [-9.23, 3.86, 17.2], [-6.78, 0.1, 17.2], [-8.0, 1.83, 18.42], [-8.0, 5.6, 18.42], [-10.67, 7.48, 18.42], [-10.67, 3.72, 18.42], [-10.45, 1.83, 18.42], [-5.56, 5.6, 18.42], [-6.82, 3.59, 19.59], [-9.18, 7.38, 19.59], [-6.52, 0.09, 19.91], [-9.49, 3.83, 19.92], [-0.0, 5.64, 21.08], [-10.66, 1.87, 21.05], [-7.99, 3.76, 21.08], [-8.01, 7.47, 21.08], [-7.87, 5.62, 21.02], [-8.12, 1.86, 21.12], [-9.52, 7.44, 22.16], [-6.47, 3.7, 22.15], [-9.15, 3.86, 22.69], [-6.84, 7.5, 22.68], [-8.01, 1.87, 23.66], [-7.98, 5.63, 23.96], [-10.53, 7.53, 23.69], [-5.46, 3.73, 23.68], [-10.57, 1.9, 23.63], [-5.41, 5.63, 23.75], [-6.94, 3.64, 24.73], [-9.05, 0.05, 24.74], [-7.98, 1.84, 39.09], [-5.27, 1.91, 39.36], [-7.14, 6.79, 39.36], [-7.99, 5.6, 36.79], [-8.86, 0.62, 36.89], [-7.11, 3.06, 36.88], [-7.99, 1.84, 34.47], [-5.29, 1.89, 34.47], [-7.13, 6.8, 34.47], [-7.99, 5.6, 32.05], [-8.84, 0.63, 32.05], [-7.13, 3.04, 32.05], [-7.99, 1.84, 29.77], [-5.31, 1.91, 29.52], [-7.14, 6.82, 29.59], [-7.99, 5.6, 27.31], [-8.91, 0.63, 26.89], [-7.07, 3.06, 26.89], [-0.87, 4.35, 39.09], [-8.83, 4.42, 39.36], [-0.03, 1.77, 39.36], [-0.87, 0.59, 36.79], [-1.74, 3.12, 36.89], [-0.0, 5.57, 36.88], [-0.87, 4.35, 34.47], [-8.84, 4.39, 34.47], [-0.02, 1.79, 34.47], [-0.87, 0.58, 32.05], [-1.73, 3.14, 32.05], [-0.02, 5.55, 32.05], [-0.84, 4.38, 29.75], [-8.83, 4.38, 29.59], [0.0, 1.77, 29.52], [-0.94, 0.57, 27.16], [-1.68, 3.18, 26.92], [-0.02, 5.52, 27.2], [-4.43, 6.85, 39.09], [-1.71, 6.92, 39.36], [-3.58, 4.28, 39.36], [-4.43, 3.09, 36.79], [-5.3, 5.63, 36.89], [-3.56, 0.56, 36.88], [-4.43, 6.85, 34.47], [-1.73, 6.9, 34.47], [-3.57, 4.3, 34.47], [-4.43, 3.09, 32.05], [-5.29, 5.65, 32.05], [-3.57, 0.54, 32.05], [-4.47, 6.82, 29.75], [-1.78, 6.94, 29.55], [-3.53, 4.26, 29.55], [-4.36, 3.11, 27.16], [-5.28, 5.68, 27.2], [-3.62, 0.51, 26.93]], "largest_force_eV_per_A": 0.017}, "notes_on_the_results": {"warnings": ["PrAlO₃'s bare levels, and so the dipole, are those of its partly filled plane, and may be far from a real surface's. So may the line-up, where the crystals hardly bond."]}, "run_times": ["structure search with the learned potential PET-MAD and D3 (194 atoms): 374 s on 16 vCPUs (Intel Xeon).", "r²SCAN+rVV10 potentials and edges of a bulk crystal in our DFT code (10 atoms): 10 s on 16 vCPUs (AMD EPYC).", "HSE06 band edges of a bulk crystal in our DFT code (10 atoms): 59 s on 16 vCPUs (AMD EPYC).", "r²SCAN+rVV10 relaxation of a slab in our DFT code, 3 runs (54 to 194 atoms): 48 to 898 s each on 16 vCPUs (Intel Xeon).", "r²SCAN+rVV10 single point of a slab in our DFT code (194 atoms): 358 s on 60 vCPUs (Intel Xeon).", "r²SCAN+rVV10 single point of a slab in our DFT code, 2 runs (54 to 140 atoms): 62 to 115 s each on 16 vCPUs (Intel Xeon)."]}